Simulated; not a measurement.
{"formula": "Pt4GaSi", "space_group": "P4/mmm", "property": "orbital make-up of the electronic states", "method": {"name": "r²SCAN, with Löwdin's projections of the states", "program": "our DFT code", "known_error": "In our tests on 61 crystals, our DFT code and VASP agreed within 0.05 eV on a centre and 1 point on a share nine times in ten, but another choice of orbitals often changes a share by 10 to 60% of itself, and typically moves a centre by 0.1 eV, or by 0.3 for an early metal's d and 0.7 for a metal's p."}, "notes": ["Our DFT code projects the states on free atoms' orbitals, made orthogonal by Löwdin's method, and our own script averages over energy, so counts and shares are approximate.", "A shell's centre is the mean energy of the middle 80% of its filled states, over all its element's atoms, and its marks are the means around their 10% and 90% points. Its count includes its share of the bonds, so a formally empty shell has one too.", "Energies are from the Fermi level, and states are counted down to −12 eV, or −17 for Ga 4s, Ga 4p and Si 3p. A shell may have gaps between its marks, so its centre is a mean and needn't be a level. Weight in a distant band can pull a mark far out, and the centre too.", "Densities of states are of both spins, and are converged to about 5%, except beside narrow peaks and in dips. Those at the Fermi level are averaged over about 0.1 eV, so beside a steep edge they take in its tail.", "The rest of the states lies in shells that aren't named, such as most elements' outer s, or in no orbital, as between the atoms. Most metals' empty p shells aren't projected on, so their neighbours' counts and shares take in part of that weight.", "These states are calculated without spin–orbit coupling, which would split Pt 5d."], "values": {"filled_shells": {"Pt 5d": {"electrons_per_atom": 9.0, "centre_eV": -3.97, "lower_mark_eV": -6.4, "upper_mark_eV": -2.0}, "Ga 4s": {"electrons_per_atom": 1.2, "centre_eV": -8.01, "lower_mark_eV": -9.7, "upper_mark_eV": -2.0}, "Ga 4p": {"electrons_per_atom": 2.3, "centre_eV": -4.74, "lower_mark_eV": -7.5, "upper_mark_eV": -1.4}, "Si 3p": {"electrons_per_atom": 2.7, "centre_eV": -5.64, "lower_mark_eV": -7.6, "upper_mark_eV": -1.6}}, "states_at_the_fermi_level_per_eV_per_atom": 0.14, "mean_states_per_eV_per_atom_in_ranges_from_the_fermi_level": {"−1.5 to 0 eV": 0.3, "−0.3 to 0 eV": 0.14, "0 to 0.3 eV": 0.15, "0 to 1.5 eV": 0.37}, "shares_at_the_fermi_level_percent": {"Pt 5d": 42, "Si 3p": 19, "Ga 4p": 14, "Ga 4s": 4, "the rest": 22}, "states_at_the_fermi_level_per_eV_per_atom_of_its_element": {"Pt 5d": 0.085, "Ga 4s": 0.029, "Ga 4p": 0.11, "Si 3p": 0.16}}, "structure": {"cell": {"a": 4.055, "c": 5.778}, "sites": [["Pt", "4i", 0, 0.5, 0.258], ["Ga", "1a", 0, 0, 0], ["Si", "1d", 0.5, 0.5, 0.5]], "relaxed_in": "r²SCAN", "starting_structure": "a guess, made by putting other elements into another crystal's structure, and relaxing or resizing it with learned potentials"}, "ground_state": {"method": "r²SCAN", "program": "our DFT code", "energy_above_hull_meV_per_atom": 0, "magnetic_order": "none"}, "notes_on_the_results": {"notes": ["Within 1.5 eV of the Fermi level the density of states, per eV and atom and averaged over about 0.1 eV, is highest (0.52) at +0.65 eV. Within 1.5 eV of the Fermi level it is lowest (0.14) at the Fermi level."]}, "run_times": {"this_property": ["Our DFT code, r²SCAN single point with density of states (6 atoms, 486 k-points, 3,072-point k-mesh for the density of states): 27 s on 4 vCPUs (AMD EPYC)."]}}